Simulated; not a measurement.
{"material": "amorphous Si₆₁Al₂₂Y₁₇ oxide", "family": "silicate, aluminate and oxynitride glasses", "design": {"Al": 22, "Mg": 0, "Sr": 0, "La": 0, "Y": 17, "Sc": 0, "Ta": 0, "Ti": 0, "nitrogen": 0}, "nominal_atomic_percent": {"Si": 21.75, "Al": 7.84, "Y": 6.06, "O": 64.35}, "method": "One small cell of this glass, which a learned potential quenched from the melt. r²SCAN in the DFT code relaxed the atoms without spin, in a cell whose volume the potential had set, and HSE06 was run on the result. A gap lies between a cell's highest filled and lowest empty levels at Γ, so tail and defect states count. The formation energy is from the elements' crystals and O₂ and N₂ molecules, with no correction. The quench is many orders of magnitude faster than any real melt's, and the glass has no hydrogen or pores, so a deposited film may be denser or lighter. This composition may crystallise or unmix when it is really melted.", "check_against_measurements": "None of these values has been checked against measurements.", "atoms_in_the_cell": {"Al": 7, "O": 52, "Si": 17, "Y": 5}, "shows_crystalline_order": false, "formation_energy_ev_per_atom": -3.113, "r2scan_gap_ev": 4.739, "hse06_gap_ev": 5.832, "relaxation": {"converged": true, "steps": 8, "energy_change_ev": -0.102, "largest_force_left_ev_per_angstrom": 0.015}, "structure_from_the_learned_potential": {"cubic_cell_side_angstrom": 10.407, "positions_angstrom": {"Al": [[0.412, 0.079, 8.874], [1.017, 3.093, 4.455], [6.796, 2.613, 8.92], [0.47, 8.205, 3.766], [7.0, 4.075, 1.283], [1.795, 6.003, 5.84], [0.913, 3.23, 7.189]], "O": [[10.009, 6.82, 10.15], [2.67, 2.827, 4.042], [5.908, 5.338, 1.894], [1.282, 8.894, 9.048], [7.402, 3.279, 7.441], [3.48, 5.724, 6.145], [8.617, 4.398, 1.591], [6.083, 10.314, 2.619], [7.404, 9.328, 8.222], [10.284, 10.074, 7.209], [1.015, 4.443, 5.599], [3.486, 0.808, 5.464], [0.518, 1.901, 5.779], [1.963, 7.215, 4.457], [8.542, 5.054, 5.715], [9.42, 9.667, 9.674], [4.336, 1.273, 1.322], [4.397, 6.845, 3.138], [5.23, 1.961, 9.191], [0.029, 3.181, 3.081], [0.359, 8.183, 1.987], [0.344, 3.291, 0.46], [5.929, 6.777, 9.578], [1.184, 7.017, 7.231], [3.597, 0.008, 9.634], [9.617, 7.051, 4.213], [6.905, 6.387, 4.303], [8.198, 7.654, 6.252], [1.028, 0.667, 0.195], [0.806, 1.891, 8.544], [6.725, 7.835, 2.244], [3.503, 7.49, 8.798], [0.554, 5.475, 1.9], [2.819, 2.59, 10.179], [9.932, 4.129, 7.767], [5.082, 4.838, 8.031], [5.246, 9.907, 6.929], [0.367, 9.749, 4.599], [4.326, 8.657, 4.952], [5.15, 1.98, 3.824], [6.86, 9.621, 0.216], [6.683, 4.177, 9.91], [2.156, 7.056, 0.671], [8.59, 0.561, 5.437], [2.541, 3.781, 7.676], [2.712, 9.174, 6.922], [4.495, 3.231, 5.998], [2.744, 9.028, 2.908], [7.888, 1.377, 9.411], [6.61, 2.462, 1.716], [7.811, 5.723, 8.11], [4.66, 8.564, 0.866]], "Si": [[10.155, 4.065, 1.784], [6.37, 5.428, 8.836], [0.548, 6.843, 1.028], [6.031, 6.551, 2.976], [2.216, 8.062, 8.002], [3.897, 9.797, 6.052], [5.57, 1.462, 2.373], [1.244, 2.213, 10.122], [4.03, 1.495, 10.122], [10.176, 0.363, 5.719], [3.924, 2.252, 4.832], [3.874, 4.392, 6.978], [8.375, 6.531, 5.067], [7.935, 10.207, 9.51], [3.364, 7.923, 3.86], [8.476, 4.441, 7.218], [6.05, 9.109, 1.54]], "Y": [[4.139, 6.399, 0.443], [7.209, 9.554, 6.019], [5.188, 8.954, 8.955], [2.29, 9.345, 0.844], [9.503, 7.72, 8.309]]}}, "structure_relaxed_by_dft": {"cubic_cell_side_angstrom": 10.407, "positions_angstrom": {"Al": [[0.408, 0.092, 8.888], [1.015, 3.102, 4.452], [6.791, 2.598, 8.919], [0.448, 8.192, 3.802], [7.016, 4.069, 1.288], [1.811, 6.0, 5.822], [0.909, 3.235, 7.186]], "O": [[10.007, 6.817, 10.178], [2.672, 2.838, 4.041], [5.905, 5.343, 1.882], [1.268, 8.878, 9.046], [7.368, 3.255, 7.423], [3.491, 5.719, 6.151], [8.626, 4.43, 1.595], [6.057, 10.313, 2.587], [7.41, 9.336, 8.221], [10.272, 10.101, 7.229], [1.022, 4.446, 5.604], [3.475, 0.82, 5.477], [0.54, 1.9, 5.777], [1.984, 7.232, 4.445], [8.535, 5.041, 5.712], [9.411, 9.654, 9.7], [4.31, 1.259, 1.314], [4.411, 6.864, 3.137], [5.228, 1.952, 9.2], [0.021, 3.159, 3.076], [0.382, 8.169, 2.023], [0.345, 3.307, 0.449], [5.93, 6.766, 9.582], [1.195, 7.02, 7.221], [3.597, 10.407, 9.622], [9.628, 7.004, 4.223], [6.916, 6.384, 4.282], [8.197, 7.663, 6.239], [1.028, 0.674, 0.197], [0.802, 1.901, 8.551], [6.73, 7.844, 2.231], [3.503, 7.491, 8.782], [0.574, 5.467, 1.912], [2.818, 2.591, 10.185], [9.903, 4.097, 7.766], [5.056, 4.835, 8.056], [5.241, 9.922, 6.939], [0.399, 9.724, 4.644], [4.332, 8.668, 4.968], [5.146, 1.961, 3.826], [6.824, 9.639, 0.189], [6.687, 4.167, 9.913], [2.148, 7.062, 0.66], [8.62, 0.565, 5.422], [2.542, 3.78, 7.671], [2.709, 9.179, 6.926], [4.498, 3.235, 5.995], [2.822, 9.076, 2.902], [7.908, 1.378, 9.414], [6.587, 2.459, 1.7], [7.795, 5.704, 8.096], [4.65, 8.546, 0.844]], "Si": [[10.162, 4.06, 1.789], [6.366, 5.412, 8.835], [0.551, 6.843, 1.057], [6.038, 6.558, 2.961], [2.21, 8.067, 7.995], [3.897, 9.812, 6.058], [5.544, 1.461, 2.359], [1.24, 2.219, 10.121], [4.02, 1.487, 10.114], [10.198, 0.365, 5.729], [3.917, 2.26, 4.836], [3.87, 4.382, 6.976], [8.371, 6.522, 5.08], [7.935, 10.212, 9.509], [3.381, 7.952, 3.854], [8.456, 4.413, 7.206], [6.041, 9.106, 1.518]], "Y": [[4.108, 6.394, 0.416], [7.235, 9.585, 6.008], [5.19, 8.95, 8.94], [2.294, 9.362, 0.868], [9.523, 7.735, 8.348]]}}, "run_times": ["a learned potential's quench at 7 K/ps in LAMMPS, 4 melts to a run, 4 runs (401 atoms): 3,207 to 3,321 s each on 4 vCPUs (AMD EPYC).", "a learned potential's quench of 6 small cells in LAMMPS (81 atoms): 237 s on 4 vCPUs (AMD EPYC).", "r²SCAN relaxation, 6 runs (79 to 81 atoms): 31 to 69 s each on 16 vCPUs (AMD EPYC, Intel Xeon).", "r²SCAN single point, 6 runs (79 to 81 atoms): 6 to 28 s each on 16 vCPUs (AMD EPYC, Intel Xeon).", "HSE06 single point, 6 runs (79 to 81 atoms): 25 to 60 s each on 16 vCPUs (AMD EPYC, Intel Xeon)."]}